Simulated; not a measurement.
{"formula": "Cs5CuPoO2", "space_group": "P4/mmm", "property": "band gap", "method": {"name": "HSE06, without phonons or spin–orbit coupling, but for the values that name the coupling", "program": "dft", "known_error": "In our tests on 80 compounds of Cu or Ag, HSE06 missed the measured gap by 0.35 eV on average, and was usually too narrow."}, "notes": ["The change that spin–orbit coupling makes to the gap is from HSE06 made self-consistent with it.", "The remaining notes are on the crystal's structure and ground state.", "Nearly all the compounds of Po from which the hull is built are copies of like elements' compounds, so a missing competing phase is likelier than usual."], "values": {"band_gap_eV": 1.8, "gap_type": "indirect, but nearly direct", "valence_top_at": "Z", "conduction_bottom_at": "Γ", "least_direct_gap_eV": 1.82, "least_direct_gap_at": "Γ", "band_gap_with_spin_orbit_eV": 1.77, "least_direct_gap_with_spin_orbit_eV": 1.8}, "structure": {"cell": {"a": 5.944, "c": 9.496}, "sites": [["Cs", "1a", 0, 0, 0], ["Cs", "4i", 0, 0.5, 0.278], ["Cu", "1b", 0, 0, 0.5], ["Po", "1c", 0.5, 0.5, 0], ["O", "2g", 0, 0, 0.3122]], "relaxed_in": "r²SCAN+rVV10", "starting_structure": "a guess, made by putting other elements into another crystal's structure, with its cell estimated from like compounds, by learned potentials and a fit to DFT's volumes"}, "ground_state": {"method": "r²SCAN+rVV10", "program": "dft", "energy_above_hull_meV_per_atom": 0, "band_gap_eV": 0.66, "band_gap_with_spin_orbit_eV": 0.64, "magnetic_order": "none"}, "notes_on_the_results": {"notes": ["The coupling changes the ground state's gap by at most a third, and on average narrows its direct gaps by under a third of the least one, so the bands are taken not to be inverted by it."]}, "run_times": {"this_property": ["HSE06 single point with band energies, 2 runs (9 atoms): 23 s (18 k-points, bands at 4 k-points) and 34 s (75 k-points, bands at 5 k-points) on 16 vCPUs (Intel Xeon).", "HSE06 single point (9 atoms, 32 k-points): 19 s on 16 vCPUs (Intel Xeon).", "HSE06+SOC single point (9 atoms, 32 k-points): 4.8 min on 16 vCPUs (Intel Xeon).", "Together these used 98 vCPU-minutes."]}}